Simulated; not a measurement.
{"property": "energy of slip along a plane", "host": "RuAl", "host_structure": "B2", "slip": "slip by [0 0 1] on (1 1 0)", "condition": "+2% of biaxial strain", "series": ["The slip by [0 0 1] on (1 1 0) in B2 RuAl, by biaxial strain"], "definition": "It's the generalised stacking-fault energy: the excess over the perfect crystal, for each unit of area, as the crystal above a plane slips on that below. Its highest value is the unstable fault energy, and isn't a dislocation's Peierls barrier. On the straight path the atoms and the cell relax only along the normal. Its second half mirrors its first. On the free path they also relax sideways, at right angles to the vector. No atom relaxes along the vector, and the plane keeps its smallest cell, so a lower route may exist. The strain lies in the fault's plane, and the crystal is free along the normal.", "method": "r²SCAN, with plane waves and PAW, in a leaning periodic cell of 22 atoms with no vacuum, and one slip plane in its 23 Å. The learned potential PET-MAD mapped 121 shifts, up to 1.0 Å to either side of the straight path, in the unstrained neutral crystal. Its lowest route gave the free path's starts. The plane waves faded out smoothly about a cutoff of 450 eV, with Gaussian smearing of 0.2 eV, and energies are taken to zero width. It was relaxed on 11×8×1 k-points, and its energy is on 18×13×2 (generalised). The DFT code's search for lower electronic states ran on each final structure, and included magnetic ones. PBEsol, RPBE and LDA repeated the highest points as single points on r²SCAN's structures, at 360, 360 and 360 eV. The structures were scaled by 0.998 for PBEsol, 1.013 for RPBE and 0.990 for LDA, which brings the pure host to that functional's own volume. There is no spin–orbit coupling, and no vibration or temperature. Neighbours are listed out to 3.15 Å, or to 1.22 times the nearest one's distance if that is more.", "known_errors": "The energy of slip hasn't been checked against measurements. Cells half as long again moved six curves' tops by 0.3% on average. A search on a wider grid, with about four times the points, found no lower unbroken path for any of 20 curves drawn at random. The effect of strain or of carriers hasn't been checked against measurements.", "doubts": ["Some of these results are doubtful; see the notes after them."], "geometry_r2SCAN": {"vector_in_the_printed_cells_ang": [-3.043, 0.0, 0.0], "its_length_ang": 3.043, "gap_between_the_atomic_planes_ang": 2.08}, "straight_path": {"highest_energy_mJ_per_m2": {"r2SCAN": 1192, "PBEsol": 1276, "RPBE": 1094, "LDA": 1298}, "agreement": "The methods agree on the sign. They span 204, or 17% of their mean size.", "its_share_of_the_vector": 0.47, "steepest_slope_r2SCAN_GPa": 16.84, "curve_r2SCAN": {"share_of_the_vector": [0.083, 0.167, 0.25, 0.333, 0.417, 0.47, 0.5], "energy_mJ_per_m2": [192, 599, 948, 1127, 1182, 1192, 1189], "restoring_stress_GPa": [13.64, 16.13, 10.51, 4.67, 1.32, 0.38, 0.0], "expansion_along_the_normal_ang": [0.03, 0.11, 0.18, 0.25, 0.3, 0.31, 0.31], "largest_moment_muB": [0.0, 0.0, 0.0, 0.21, 0.35, 0.37, 0.37], "shortest_distance_across_the_plane_ang": ["Ru–Al 2.47", "Ru–Al 2.44", "Ru–Al 2.44", "Ru–Al 2.44", "Ru–Al 2.43", "Ru–Al 2.43", "Ru–Al 2.43"]}, "at_the_highest_point_r2SCAN": {"on_the_coarser_mesh_mJ_per_m2": 1167, "nearest_inequivalent_atoms": [{"element": "Ru", "height_ang": -3.16, "neighbours_ang": "2 Al at 2.473, 2 Al at 2.572, 4 Al at 2.636, 2 Ru at 2.963, 2 Ru at 3.043, 2 Ru at 3.094", "bader_charge_e": -2.32, "moment_muB": 0.04}, {"element": "Al", "height_ang": -3.11, "neighbours_ang": "2 Ru at 2.585, 4 Ru at 2.636, 2 Ru at 2.651, 2 Al at 2.868, 2 Al at 3.025, 2 Al at 3.043", "bader_charge_e": 2.07, "moment_muB": -0.0}, {"element": "Al", "height_ang": -1.21, "neighbours_ang": "1 Ru at 2.431, 2 Ru at 2.473, 4 Ru at 2.649, 2 Al at 2.868, 2 Al at 3.043", "bader_charge_e": 1.93, "moment_muB": -0.01}, {"element": "Ru", "height_ang": -0.94, "neighbours_ang": "1 Al at 2.431, 6 Al at 2.650, 2 Ru at 3.043, 2 Ru at 3.094", "bader_charge_e": -1.68, "moment_muB": 0.37}, {"element": "Ru", "height_ang": 1.21, "neighbours_ang": "1 Al at 2.431, 6 Al at 2.650, 2 Ru at 3.043, 2 Ru at 3.094", "bader_charge_e": -1.68, "moment_muB": 0.37}, {"element": "Al", "height_ang": 1.49, "neighbours_ang": "1 Ru at 2.431, 2 Ru at 2.473, 4 Ru at 2.649, 2 Al at 2.868, 2 Al at 3.043", "bader_charge_e": 1.93, "moment_muB": -0.01}], "cell_ang": [[3.043, 0.0, 0.0], [0.0, 4.303, 0.0], [-1.43, -2.152, 23.189]], "atoms_ang": ["Ru 0.000 2.152 1.034", "Al 1.521 0.000 1.023", "Ru 0.000 0.000 3.098", "Al 1.521 2.152 3.122", "Ru 0.000 2.152 5.206", "Al 1.521 0.000 5.169", "Ru 0.000 0.000 7.243", "Al 1.521 2.152 7.296", "Ru 0.000 2.152 9.467", "Al 1.521 0.000 9.192", "Ru 1.613 0.000 11.622", "Al 0.091 2.152 11.896", "Ru 1.613 2.152 13.846", "Al 0.091 0.000 13.793", "Ru 1.613 0.000 15.882", "Al 0.091 2.152 15.920", "Ru 1.613 2.152 17.991", "Al 0.091 0.000 17.967", "Ru 1.613 0.000 20.055", "Al 0.091 2.152 20.065", "Ru 1.613 2.152 22.139", "Al 0.091 0.000 22.139"]}}, "free_path": "It leapt 0.9 Å sideways between two points, past a ridge that wasn't calculated, so it gives no barrier.", "perfect_crystal_r2SCAN": {"space_group": "Pm-3m (221)", "unstrained_cell_to_which_the_indices_refer": {"a_ang": 2.983, "b_ang": 2.983, "c_ang": 2.983, "alpha": 90.0, "beta": 90.0, "gamma": 90.0}, "bulk_modulus_at_fixed_shape_and_sites_GPa": 220, "stress_xx_yy_zz_GPa_tension_positive": [7.0, 8.4, 0.0], "atoms": [{"element": "Ru", "neighbours_ang": "4 Al at 2.577, 4 Al at 2.635, 4 Ru at 2.993, 2 Ru at 3.043", "bader_charge_e": -2.07}, {"element": "Al", "neighbours_ang": "4 Ru at 2.577, 4 Ru at 2.635, 4 Al at 2.993, 2 Al at 3.043", "bader_charge_e": 2.07}]}, "notes_on_the_results": {"doubts": ["r²SCAN gave atoms moments of up to 0.37 μB, though the host isn't a magnet. It tends to overstate metals' magnetism."]}, "run_times": ["r²SCAN relaxation of the perfect crystal, in the DFT code (2 atoms): 15 s on 8 vCPUs (AMD EPYC).", "a search of paths of slip on the learned potential PET-MAD (12 atoms): 22 s on 16 vCPUs (AMD EPYC).", "r²SCAN single points of the perfect crystal, in the DFT code (22 atoms): 316 s on 8 vCPUs (AMD EPYC).", "r²SCAN relaxations and single points along a slip, in the DFT code, 5 runs (22 atoms): 368 to 9,987 s each on 16 vCPUs (AMD EPYC, Intel Xeon).", "PBEsol search for the perfect crystal's volume, in the DFT code (2 atoms): 6 s on 8 vCPUs (AMD EPYC).", "PBEsol single points on r²SCAN's structures, in the DFT code (22 atoms): 148 s on 16 vCPUs (AMD EPYC).", "RPBE search for the perfect crystal's volume, in the DFT code (2 atoms): 9 s on 8 vCPUs (AMD EPYC).", "RPBE single points on r²SCAN's structures, in the DFT code (22 atoms): 393 s on 16 vCPUs (AMD EPYC 9755).", "LDA search for the perfect crystal's volume, in the DFT code (2 atoms): 6 s on 8 vCPUs (AMD EPYC).", "LDA single points on r²SCAN's structures, in the DFT code (22 atoms): 271 s on 16 vCPUs (Intel Xeon)."]}